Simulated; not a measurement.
{"property": "segregation of a dopant, solute or vacancy to a planar fault", "host": "SiC", "host_structure": "4H", "fault": "triple Shockley stacking fault (5,3) on (0 0 0 1)", "guest": "Ti on a site of Si, neutral", "series": ["Guests on sites of Si at the triple Shockley stacking fault (5,3) on (0 0 0 1) in 4H-SiC"], "definition": "A segregation energy is that of the cell with the guest at a site, less that with it at the reference, 13.5 Å from the fault's middle. A negative one means that the fault binds the guest. The fault's numbers are Zhdanov's, counted towards the Si face. The record is for this charge alone, which needn't be the stable one. The perfect crystal has two unlike sites, and the reference is the lower, which is cubic. Far from the fault the hexagonal one lies 0.110 eV higher in r²SCAN, and that much of such a site's energy isn't the fault's doing.", "method": "r²SCAN in VASP 6.6.1, with plane waves and PAW, in a fixed periodic cell of 288 sites, in which the faults lie 30 Å apart and the guest 10.7 Å from its images. The learned potential PET-MAD, which knows no charge, relaxed 24 starts, with the guest or its neighbours pushed off each site. r²SCAN relaxed every atom, from each ideal site, shaken and without symmetry. It took the PAW files C, Si and Ti_sv, and our own optimiser moved the atoms. Any Bader charges are critic2's, on VASP's grid, and any moments are within the PAW spheres. The plane waves had a cutoff of 500 eV, with Gaussian smearing of 0.01 eV, and energies are taken to zero width. The k-mesh was 2×2×1, shifted off Γ. Each final structure was run with and without spin, unless it had closed shells and a gap of over 0.4 eV, and the lower state kept. HSE06 and PBEsol repeated the main sites as single points on r²SCAN's structures, at 500 and 500 eV. The structures were scaled by 1.001 for PBEsol, which brings the pure host to that functional's own volume. HSE06 began from r²SCAN's spin, at the one k-point (¼, ¼, ¼) and with a coarser grid for the orbitals, and its energies add r²SCAN's change from those to its own mesh and grid. There is no spin–orbit coupling, and no vibration or temperature. Neighbours are listed out to 2.30 Å, or to 1.22 times the nearest one's distance if that is more. The clean fault's and the perfect crystal's values are from smaller cells, with their own meshes and cutoffs.", "known_errors": "No segregation energy has been checked against a measurement. Wider or longer cells moved ten guests' energies by 0.003 eV (3%) on average, and at most by 0.019. A search with about three times the starts, and harder shakes, changed one of 32 cases drawn at random by over 0.01 eV: an interstitial H, by 0.08. None of those guests had a lone pair. Any checks and tests that are quoted were made in another program, our DFT code, on like cells. On 33 cases in semiconductors, the two programs' segregation energies differed on average by 0.005 eV (2%) in r²SCAN and 0.004 (2%) in HSE06, and at most by 0.04 of 1.5 eV.", "segregation_energy_on_the_site_nearest_the_fault's_middle_eV": {"r2SCAN": 0.085, "HSE06": 0.078, "PBEsol": 0.055}, "agreement": "The methods agree on the sign. They span 0.03, or 41% of their mean size.", "lowest_site_near_the_fault": {"height_ang": 4.09, "segregation_energy_eV": {"r2SCAN": 0.008, "HSE06": 0.008, "PBEsol": 0.009}}, "sites": [{"height_ang": -0.95, "segregation_energy_eV": {"r2SCAN": 0.085, "HSE06": 0.078, "PBEsol": 0.055}, "r2SCAN": {"without_the_guest": {"stacking": "cubic", "neighbours_ang": "4 C at 1.884"}, "neighbours_ang": "3 C at 1.998, 1 C at 2.005", "move_off_the_site_ang": 0.0, "bader_charge_e": 1.8, "gap_on_a_mesh_that_misses_the_band_edges_eV": 2.34}}, {"height_ang": 1.57, "segregation_energy_eV": {"r2SCAN": 0.103, "HSE06": 0.087, "PBEsol": 0.081}, "r2SCAN": {"without_the_guest": {"stacking": "hexagonal", "neighbours_ang": "3 C at 1.885, 1 C at 1.893"}, "neighbours_ang": "4 C at 1.999", "move_off_the_site_ang": 0.0, "bader_charge_e": 1.8, "gap_on_a_mesh_that_misses_the_band_edges_eV": 2.32}}, {"height_ang": -3.46, "segregation_energy_eV": {"r2SCAN": 0.091}, "r2SCAN": {"without_the_guest": {"stacking": "cubic", "neighbours_ang": "3 C at 1.883, 1 C at 1.888"}, "neighbours_ang": "3 C at 1.998, 1 C at 2.005", "move_off_the_site_ang": 0.0, "bader_charge_e": 1.8, "gap_on_a_mesh_that_misses_the_band_edges_eV": 2.34}}, {"height_ang": 4.09, "segregation_energy_eV": {"r2SCAN": 0.008, "HSE06": 0.008, "PBEsol": 0.009}, "r2SCAN": {"without_the_guest": {"stacking": "cubic", "neighbours_ang": "4 C at 1.884"}, "neighbours_ang": "3 C at 2.001, 1 C at 2.022", "move_off_the_site_ang": 0.05, "bader_charge_e": 1.8, "gap_on_a_mesh_that_misses_the_band_edges_eV": 2.39}}, {"height_ang": -13.53, "role": "the reference", "stands_at_eV": 0.0, "r2SCAN": {"without_the_guest": {"stacking": "cubic", "neighbours_ang": "4 C at 1.884"}, "neighbours_ang": "3 C at 2.001, 1 C at 2.021", "move_off_the_site_ang": 0.05, "bader_charge_e": 1.8, "gap_on_a_mesh_that_misses_the_band_edges_eV": 2.44}}, {"height_ang": 14.15, "segregation_energy_eV": {"r2SCAN": 0.11}, "r2SCAN": {"without_the_guest": {"stacking": "hexagonal", "neighbours_ang": "3 C at 1.885, 1 C at 1.892"}, "neighbours_ang": "4 C at 2.000", "move_off_the_site_ang": 0.0, "bader_charge_e": 1.8, "gap_on_a_mesh_that_misses_the_band_edges_eV": 2.43}}], "relaxation_volume_at_the_reference_from_the_cell's_pressure_r2SCAN_ang3": 5.3, "clean_fault_r2SCAN": {"energy_mJ_per_m2": -3.8, "expansion_along_the_normal_ang": -0.014, "volume_for_each_site_ang3": 10.31}, "perfect_crystal_r2SCAN": {"space_group": "P6_3mc (186)", "unstrained_cell_to_which_the_indices_refer": {"a_ang": 3.076, "b_ang": 3.076, "c_ang": 10.071, "alpha": 90.0, "beta": 90.0, "gamma": 120.0}, "bulk_modulus_at_fixed_shape_and_sites_GPa": 228, "unstrained_gap_on_its_own_denser_mesh_eV": 2.61}, "structures_r2SCAN": {"about": "The atoms are those nearest the guest, in Å from it, with z along the fault's normal.", "cell_ang": [[9.228, -5.328, 0.0], [0.0, 10.655, 0.0], [-1.538, -0.888, 30.199]], "at_a_height_of_-0.95_ang": ["Ti 0.000 0.000 0.000", "C -1.630 -0.941 -0.671", "C 0.000 1.882 -0.670", "C 1.630 -0.941 -0.671", "C 0.001 0.000 2.005", "Si 1.547 2.682 -0.004", "Si 3.096 -0.001 -0.004", "Si -1.549 -2.680 -0.004", "Si 1.549 -2.680 -0.004", "Si -3.096 -0.001 -0.004", "Si -1.547 2.682 -0.004", "Si -1.548 0.894 2.537", "Si 0.001 -1.788 2.537", "Si 0.000 1.789 -2.538", "Si 1.549 0.894 2.537", "Si -1.550 -0.895 -2.539", "Si 1.550 -0.895 -2.539"], "at_the_reference": ["Ti 0.000 0.000 0.000", "C 1.648 0.951 -0.616", "C -1.649 0.951 -0.615", "C -0.001 -1.904 -0.615", "C -0.001 -0.001 2.021", "Si 1.560 0.900 -2.479", "Si -1.562 0.901 -2.479", "Si 0.000 -1.803 -2.479", "C -0.001 -0.001 -3.073", "Si 1.552 2.683 0.053", "Si 3.100 0.002 0.053", "Si 1.548 -2.687 0.053", "Si -3.101 0.001 0.053", "Si -1.553 2.683 0.053", "Si -1.549 -2.687 0.053", "Si -0.001 1.783 2.581", "Si -1.545 -0.893 2.581", "Si 1.544 -0.893 2.581"]}, "run_times": ["r²SCAN relaxation of the perfect crystal, in VASP (8 atoms): 614 s on 16 vCPUs (AMD EPYC).", "r²SCAN relaxation of a fault, with single points of it and of the perfect crystal, in VASP (24 atoms): 585 s on 32 vCPUs (AMD EPYC).", "a search of a guest's sites and forms on the learned potential PET-MAD (288 atoms): 204 s on 16 vCPUs (AMD EPYC).", "r²SCAN runs of the wide cell without a guest, in VASP, 2 runs (288 atoms): 886 to 6,563 s each on 32 vCPUs (AMD EPYC).", "r²SCAN relaxation and single point of a guest at one site, in VASP, 6 runs (288 atoms): 2,571 to 4,601 s each on 32 vCPUs (AMD EPYC, Intel Xeon).", "HSE06 single points on r²SCAN's structures, in VASP, 4 runs (288 atoms): 2,764 to 4,595 s each on 32 vCPUs (AMD EPYC, Intel Xeon).", "PBEsol search for the perfect crystal's volume, in VASP (8 atoms): 41 s on 16 vCPUs (AMD EPYC).", "PBEsol single points on r²SCAN's structures, in VASP, 4 runs (288 atoms): 322 to 570 s each on 32 vCPUs (AMD EPYC, Intel Xeon)."]}